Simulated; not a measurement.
{"series": "Wet etching by H₃O⁺ (hydrolysis), with 4 further water molecules: In(OH)₂(H₂O) bound to an element of group V", "what_changes": "the group that leaves", "about": "These values are gathered from the members' own records, and the series may have further members that aren't given here. A pair of members is compared in the methods that have both. The methods disagree on it if two put it in opposite orders, each by more than any stated margin, and it's otherwise too close to tell if one is within that margin. Signs are counted likewise. A percentage is null where the mean size is within the margin. Agreement between methods doesn't show that they're right.", "quantities": [{"quantity": "the free-energy barrier at 25 °C, in kJ/mol, as the largest rise from the separate reactants, their complex or an intermediate", "methods_and_checks": ["Each cluster is a free molecule, whose name gives the bond that breaks after a dash, or as atoms 1 and 2 of its SMILES, and one step's rate isn't a film's etch rate. The functionals' values are def2-TZVPD single points by PySCF 2.15.1, in SMD water unless another continuum is named, on B3LYP-D4's structures, which a learned potential proposed, and with B3LYP-D4's vibrations. Any CCSD(T) is Psi4 1.11's DLPNO, with MP2's correction to the basis limit and ωB97M-V's solvation. The separate reactants are the cluster alone, and the etchant with its waters, each at 1 mol/L but for water, which is pure. Every method's barrier is along the path whose top is the lowest found by ωB97M-V, though it may start from a minimum beside that path, and every method's highest free energy is on that same path, which needn't be the lowest by the other methods. These calculations missed their check against measurements. ωB97M-V's barriers are 13 kJ/mol (17%) off on average for molecules in water, and order 49 of 53 clearly different pairs rightly, but its differences are about as far off as the measured ones are large. Against films' etch rates it's 27 kJ/mol (30%) off for Si, Ge and their compounds, and 44 (54%) too low for metals' oxides. It orders only 24 of 35 clear pairs of films rightly, and wrongly makes nitride faster than silica in dilute HF, and Ge slower than Si in H₂O₂.", "A metal starts with at most four neighbours here, fewer than it has in many solids, and so may react far more easily than its film. Its levels include its uptake of water, which is taken to be fast, so they aren't like for like with a nonmetal's. It can take up only the case's own few waters, which it shares with any second metal, so it may still have too few.", "Water's own path also runs in such a bath, so a barrier above water's doesn't mean that this etchant slows the step."], "members": [{"member": "In(OH)₂(H₂O)–PH₂", "note": "Hydrolysis.", "ωB97M-V": 95.9, "PBE0-D3(BJ)": 83.3, "r²SCAN-D4": 79.3, "LC-ωPBE-D3(BJ)": 77.9, "ωB97M-V in C-PCM": 99.8}, {"member": "In(OH)₂(H₂O)–AsH₂", "note": "Hydrolysis.", "ωB97M-V": 95.8, "PBE0-D3(BJ)": 84.9, "r²SCAN-D4": 82.8, "LC-ωPBE-D3(BJ)": 74.4, "ωB97M-V in C-PCM": 113.0}], "agreement": {"margin": 4.0, "all methods": {"on_each_member's_sign": {"agree": 2, "disagree": 0}, "on_each_pair's_order": {"agree": 0, "disagree": 0, "too_close_to_tell": 1}}, "PBE0-D3(BJ) against ωB97M-V": {"on_each_member's_sign": {"agree": 2, "disagree": 0}, "on_each_pair's_order": {"agree": 0, "disagree": 0, "too_close_to_tell": 1}, "mean_difference": -11.8, "mean_absolute_difference_as_percent_of_the_mean_size": 12.3, "mean_absolute_difference_in_changes_between_members_as_percent_of_their_mean_size": null}, "r²SCAN-D4 against ωB97M-V": {"on_each_member's_sign": {"agree": 2, "disagree": 0}, "on_each_pair's_order": {"agree": 0, "disagree": 0, "too_close_to_tell": 1}, "mean_difference": -14.8, "mean_absolute_difference_as_percent_of_the_mean_size": 15.4, "mean_absolute_difference_in_changes_between_members_as_percent_of_their_mean_size": null}, "LC-ωPBE-D3(BJ) against ωB97M-V": {"on_each_member's_sign": {"agree": 2, "disagree": 0}, "on_each_pair's_order": {"agree": 0, "disagree": 0, "too_close_to_tell": 1}, "mean_difference": -19.7, "mean_absolute_difference_as_percent_of_the_mean_size": 20.6, "mean_absolute_difference_in_changes_between_members_as_percent_of_their_mean_size": null}, "ωB97M-V in C-PCM against ωB97M-V": {"on_each_member's_sign": {"agree": 2, "disagree": 0}, "on_each_pair's_order": {"agree": 0, "disagree": 0, "too_close_to_tell": 1}, "mean_difference": 10.5, "mean_absolute_difference_as_percent_of_the_mean_size": 11.0, "mean_absolute_difference_in_changes_between_members_as_percent_of_their_mean_size": null}}}, {"quantity": "the path's highest free energy above the separate reactants at 25 °C, in kJ/mol", "methods_and_checks": ["Each cluster is a free molecule, whose name gives the bond that breaks after a dash, or as atoms 1 and 2 of its SMILES, and one step's rate isn't a film's etch rate. The functionals' values are def2-TZVPD single points by PySCF 2.15.1, in SMD water unless another continuum is named, on B3LYP-D4's structures, which a learned potential proposed, and with B3LYP-D4's vibrations. Any CCSD(T) is Psi4 1.11's DLPNO, with MP2's correction to the basis limit and ωB97M-V's solvation. The separate reactants are the cluster alone, and the etchant with its waters, each at 1 mol/L but for water, which is pure. Every method's barrier is along the path whose top is the lowest found by ωB97M-V, though it may start from a minimum beside that path, and every method's highest free energy is on that same path, which needn't be the lowest by the other methods. These calculations missed their check against measurements. ωB97M-V's barriers are 13 kJ/mol (17%) off on average for molecules in water, and order 49 of 53 clearly different pairs rightly, but its differences are about as far off as the measured ones are large. Against films' etch rates it's 27 kJ/mol (30%) off for Si, Ge and their compounds, and 44 (54%) too low for metals' oxides. It orders only 24 of 35 clear pairs of films rightly, and wrongly makes nitride faster than silica in dilute HF, and Ge slower than Si in H₂O₂.", "A metal starts with at most four neighbours here, fewer than it has in many solids, and so may react far more easily than its film. Its levels include its uptake of water, which is taken to be fast, so they aren't like for like with a nonmetal's. It can take up only the case's own few waters, which it shares with any second metal, so it may still have too few.", "Water's own path also runs in such a bath, so a barrier above water's doesn't mean that this etchant slows the step."], "members": [{"member": "In(OH)₂(H₂O)–PH₂", "ωB97M-V": 48.0, "PBE0-D3(BJ)": 36.0, "r²SCAN-D4": 28.2, "LC-ωPBE-D3(BJ)": 35.6, "ωB97M-V in C-PCM": 35.3}, {"member": "In(OH)₂(H₂O)–AsH₂", "ωB97M-V": 47.6, "PBE0-D3(BJ)": 36.9, "r²SCAN-D4": 31.2, "LC-ωPBE-D3(BJ)": 31.9, "ωB97M-V in C-PCM": 48.0}], "agreement": {"margin": 4.0, "all methods": {"on_each_member's_sign": {"agree": 2, "disagree": 0}, "on_each_pair's_order": {"agree": 0, "disagree": 0, "too_close_to_tell": 1}}, "PBE0-D3(BJ) against ωB97M-V": {"on_each_member's_sign": {"agree": 2, "disagree": 0}, "on_each_pair's_order": {"agree": 0, "disagree": 0, "too_close_to_tell": 1}, "mean_difference": -11.4, "mean_absolute_difference_as_percent_of_the_mean_size": 23.7, "mean_absolute_difference_in_changes_between_members_as_percent_of_their_mean_size": null}, "r²SCAN-D4 against ωB97M-V": {"on_each_member's_sign": {"agree": 2, "disagree": 0}, "on_each_pair's_order": {"agree": 0, "disagree": 0, "too_close_to_tell": 1}, "mean_difference": -18.1, "mean_absolute_difference_as_percent_of_the_mean_size": 37.9, "mean_absolute_difference_in_changes_between_members_as_percent_of_their_mean_size": null}, "LC-ωPBE-D3(BJ) against ωB97M-V": {"on_each_member's_sign": {"agree": 2, "disagree": 0}, "on_each_pair's_order": {"agree": 0, "disagree": 0, "too_close_to_tell": 1}, "mean_difference": -14.1, "mean_absolute_difference_as_percent_of_the_mean_size": 29.4, "mean_absolute_difference_in_changes_between_members_as_percent_of_their_mean_size": null}, "ωB97M-V in C-PCM against ωB97M-V": {"on_each_member's_sign": {"agree": 2, "disagree": 0}, "on_each_pair's_order": {"agree": 0, "disagree": 0, "too_close_to_tell": 1}, "mean_difference": -6.15, "mean_absolute_difference_as_percent_of_the_mean_size": 13.7, "mean_absolute_difference_in_changes_between_members_as_percent_of_their_mean_size": null}}}]}